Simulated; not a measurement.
{"material": "Pm-3m BaZrO₃(100) on Im-3 IrP₃(100)", "family": "junctions of semiconductors and insulators", "design": {"substrate": "IrP3", "film": "BaZrO3", "fit": 1}, "method": "One abrupt interface between two stoichiometric slabs in vacuum, at 0 K, with the film strained to the substrate. Indices are on the axes of each space group's standard setting. Each crystal was relaxed beforehand in r²SCAN+rVV10 in VASP. The learned potential PET-MAD ranked its faces and endings, and with D3 chose the arrangement, and but for magnetic metals and some other magnets set the film's thinning and inner displacements and each slab's far face, which DFT holds as they are. r²SCAN+rVV10 in our DFT code (PAW, 480 eV, dipole correction) relaxed up to 6 Å on each side of the interface, and the same atoms of each slab alone, for up to three pairs of endings. The values are those of the pair with the highest work of separation less the cost of its two cuts, which is the potential's less what the bare slabs gain in DFT. Band edges are those of the unstrained bulk crystals in HSE06, plus any spin–orbit shift from r²SCAN in VASP, lined up by the atoms' potentials in each slab's middle, and followed to the interface along any field there.", "check_against_measurements": {"summary": "The valence offsets were compared with published measurements on 103 pairs, whatever face was measured, and the conduction offsets on 40, many of them derived from measured gaps. They were 0.91 and 0.93 eV off (root mean square). Half of the valence offsets were within 0.38 eV, but 19 missed by over 1 eV, and the worst by 3.9 eV. Sorted afterwards, those with a face that is said to be made neutral by a partly filled plane, or with a warning of a field, did no better than predicting no change, and those with a gap of over 6 eV were about 1.2 eV off. The work and the dipole are unchecked. About a fifth of the library was added after this comparison: most of its magnets, ordered alloys and semimetals, every crystal of over 24 atoms, and those with Pr, Nd or a noble gas.", "properties": {"valence offset": {"bar": "missed, with a mean error in a change of 0.92 eV, against a bar of 0.35 and 1.76 for predicting no change", "least_change_taken_as_resolved": "0.95 eV"}, "conduction offset": {"bar": "missed, with a mean error in a change of 0.70 eV, against a bar of 0.35 and 1.42 for predicting no change", "least_change_taken_as_resolved": "0.95 eV"}}}, "warnings": ["Nothing tests whether the two crystals would react, or whether this interface could be grown. Other faces, endings or oxygen contents can give very different values."], "caution": "Some of these results are doubtful; see the notes after them.", "substrate": {"formula": "IrP3", "space_group": "Im-3", "lattice_lengths_A": [8.019, 8.019, 8.019], "face": "(100)", "cells_in_the_ending": 1, "outer_planes_before_relaxing": "P₂, P₄ at 1.1 Å, Ir₄ at 2.0 Å, P₄ at 2.9 Å", "hse06_gap_eV": 0.7, "r2scan_rvv10_gap_without_spin_orbit_coupling_eV": 0.28, "spin_orbit_coupling_included": true, "bare_ionisation_energy_eV": 4.96, "bare_electron_affinity_eV": 4.26}, "film": {"formula": "BaZrO3", "space_group": "Pm-3m", "lattice_lengths_A": [4.195, 4.195, 4.195], "face": "(100)", "cells_in_the_ending": 1, "outer_planes_before_relaxing": "BaO, ZrO₂ at 2.1 Å", "note": "The lattice lengths are the unstrained crystal's, and the bare levels the strained film's.", "hse06_gap_eV": 4.68, "r2scan_rvv10_gap_without_spin_orbit_coupling_eV": 3.74, "spin_orbit_coupling_included": true, "bare_ionisation_energy_eV": 4.35, "bare_electron_affinity_eV": -0.33}, "fit": "4 cells of BaZrO₃(100) on 1 of IrP₃(100), with [001] along [001], in 64.3 Å² and 196 atoms; the film is strained by −4.4% and −4.4% in the plane and +2.6% along its normal", "values": {"valence_offset_eV": -2.77, "conduction_offset_eV": 1.21, "work_of_separation_J_per_m2": 1.12, "shortest_distance_across_A": 1.6, "interface_dipole_eV": -3.39, "alignment": "straddling (type I), with the lower conduction edge in IrP₃ and the higher valence edge in IrP₃"}, "standard_errors": {}, "definitions": {"valence_offset_eV": "The film's valence edge less the substrate's.", "conduction_offset_eV": "The film's conduction edge less the substrate's.", "work_of_separation_J_per_m2": "The energy to part the interface into two relaxed slabs, with the film still strained.", "shortest_distance_across_A": "The shortest distance between an atom of the substrate and one of the film.", "interface_dipole_eV": "How far joining raises the film's levels against the substrate's, from where a common vacuum level puts them."}, "search": ["the learned potential PET-MAD, with D3's dispersion, relaxed 32 placings of 2 pairs of endings, and has a work of separation of 1.13 J/m² for this one", "IrP₃ ends, before relaxing and in one cell of its face, in P₂, P₄ at 1.1 Å, Ir₄ at 2.0 Å, P₄ at 2.9 Å", "BaZrO₃ ends, before relaxing and in one cell of its face, in BaO, ZrO₂ at 2.1 Å"], "other_endings": ["in the same DFT with BaZrO₃ ending in ZrO₂, BaO at 2.1 Å, which ranks 0.11 J/m² behind: valence offset −2.60 eV, conduction offset +1.38 eV, dipole −1.22 eV and work of separation 1.05 J/m² (its joined cell's furthest atom, of P, moved 1.29 Å; less sure, for next to no gap in the joined cell, states deep in a bare slab's gap, a rearranged joined cell and a rearranged bare slab)"], "bonding": "shortest distance across 1.60 Å (O–P, the film's atom first); contacts within 1.17 times their covalent radii and 0.7 Å of both atoms' shortest: O–P 1.6 per nm² at 1.60 Å, Ba–P 7.8 per nm² at 3.18–3.73 Å, Ba–Ir 3.1 per nm² at 3.93 Å", "structure": {"cell_A": [[8.019, 0.0, 0.0], [0.0, 8.019, 0.0], [0.0, 0.0, 60.48]], "symbols": "P P P P P P Ir Ir Ir Ir P P P P P P P P P P P P Ir Ir Ir Ir P P P P P P P P P P P P Ir Ir Ir Ir P P P P P P P P P P P P Ir Ir Ir Ir P P P P P P P P P P P P Ir Ir Ir Ir P P P P P P P P P P P P Ir Ir Ir Ir P P P P P P Zr O O Ba O Zr O O Ba O Zr O O Ba O Zr O O Ba O Zr O O Ba O Zr O O Ba O Zr O O Ba O Zr O O Ba O Zr O O Ba O Zr O O Ba O Zr O O Ba O Zr O O Ba O Zr O O Ba O Zr O O Ba O Zr O O Ba O Zr O O Ba O Zr O O Ba O Zr O O Ba O Zr O O Ba O Zr O O Ba O", "substrate_atoms": 96, "positions_from_the_learned_potential_A": [[8.01, 2.87, 7.92], [8.02, 5.14, 7.91], [2.93, 0.0, 8.58], [5.08, 0.0, 8.58], [4.0, 5.03, 8.83], [4.0, 2.99, 8.83], [1.95, 6.0, 9.35], [6.06, 2.01, 9.36], [6.06, 6.01, 9.36], [1.95, 2.02, 9.35], [8.02, 6.93, 10.19], [8.02, 1.09, 10.19], [1.13, 4.01, 10.22], [6.88, 4.01, 10.22], [2.89, 6.84, 11.3], [5.13, 1.18, 11.3], [5.13, 6.84, 11.3], [2.88, 1.18, 11.3], [6.85, 4.01, 12.45], [1.17, 4.01, 12.45], [0.0, 1.12, 12.51], [0.0, 6.91, 12.51], [6.01, 2.0, 13.32], [2.0, 6.01, 13.32], [2.0, 2.0, 13.32], [6.01, 6.01, 13.32], [4.01, 2.89, 14.15], [4.01, 5.12, 14.15], [5.18, 0.0, 14.21], [2.84, 0.0, 14.21], [6.9, 2.84, 15.32], [1.12, 5.18, 15.32], [1.12, 2.84, 15.32], [6.9, 5.18, 15.32], [2.84, 0.0, 16.44], [5.18, 0.0, 16.44], [4.01, 5.12, 16.49], [4.01, 2.89, 16.49], [2.0, 6.01, 17.33], [6.01, 2.0, 17.33], [6.01, 6.01, 17.33], [2.0, 2.0, 17.33], [0.0, 6.9, 18.16], [0.0, 1.12, 18.16], [1.17, 4.01, 18.22], [6.85, 4.01, 18.22], [2.89, 6.85, 19.33], [5.12, 1.17, 19.33], [5.12, 6.85, 19.33], [2.89, 1.17, 19.33], [6.85, 4.01, 20.45], [1.17, 4.01, 20.45], [0.0, 1.12, 20.5], [0.0, 6.9, 20.5], [6.01, 2.0, 21.34], [2.0, 6.01, 21.34], [2.0, 2.0, 21.34], [6.01, 6.01, 21.34], [4.01, 2.89, 22.17], [4.01, 5.12, 22.17], [5.18, 0.0, 22.23], [2.84, 0.0, 22.23], [6.9, 2.84, 23.34], [1.12, 5.18, 23.34], [1.12, 2.84, 23.34], [6.9, 5.18, 23.34], [2.84, 0.0, 24.46], [5.18, 0.0, 24.46], [4.01, 5.12, 24.51], [4.01, 2.89, 24.51], [2.0, 6.01, 25.35], [6.01, 2.0, 25.35], [6.01, 6.01, 25.35], [2.0, 2.0, 25.35], [8.02, 6.91, 26.13], [0.0, 1.12, 26.15], [1.17, 4.01, 26.2], [6.84, 4.0, 26.21], [2.89, 6.85, 27.36], [5.13, 1.19, 27.39], [5.13, 6.85, 27.36], [2.89, 1.19, 27.39], [6.87, 4.01, 28.41], [1.15, 4.01, 28.41], [0.0, 1.1, 28.46], [0.0, 6.94, 28.43], [6.07, 2.02, 29.34], [1.93, 6.01, 29.28], [1.95, 2.02, 29.34], [6.09, 6.01, 29.28], [4.01, 2.99, 29.88], [4.01, 5.05, 29.9], [5.1, 8.0, 30.13], [2.91, 8.0, 30.15], [0.0, 5.24, 30.67], [0.01, 2.97, 30.84], [0.04, 3.24, 52.49], [0.05, 5.24, 52.53], [6.06, 3.23, 52.57], [6.05, 5.24, 50.49], [0.04, 3.24, 50.45], [0.04, 3.24, 48.28], [0.05, 5.24, 48.29], [6.06, 3.24, 48.29], [6.05, 5.24, 46.15], [0.04, 3.24, 46.15], [0.04, 3.24, 43.99], [0.04, 5.24, 43.99], [6.05, 3.24, 43.99], [6.05, 5.24, 41.84], [0.04, 3.24, 41.84], [0.04, 3.24, 39.69], [0.04, 5.24, 39.69], [6.05, 3.24, 39.69], [6.03, 5.3, 37.55], [0.04, 3.28, 37.51], [0.03, 3.24, 35.51], [7.63, 5.19, 35.1], [6.09, 2.81, 35.23], [5.9, 5.29, 33.02], [0.01, 2.84, 32.44], [4.05, 3.24, 52.49], [4.06, 5.24, 52.53], [2.05, 3.23, 52.57], [2.04, 5.24, 50.49], [4.05, 3.24, 50.45], [4.05, 3.24, 48.28], [4.06, 5.24, 48.29], [2.05, 3.24, 48.29], [2.04, 5.24, 46.15], [4.05, 3.24, 46.15], [4.05, 3.24, 43.99], [4.05, 5.24, 43.99], [2.04, 3.24, 43.99], [2.04, 5.24, 41.84], [4.05, 3.24, 41.84], [4.05, 3.24, 39.69], [4.05, 5.24, 39.69], [2.04, 3.24, 39.69], [2.09, 5.27, 37.55], [4.04, 3.23, 37.54], [4.04, 3.25, 35.26], [4.47, 5.23, 35.45], [1.99, 3.66, 35.16], [2.1, 5.36, 33.03], [4.07, 3.27, 33.25], [0.04, 7.25, 52.49], [0.05, 1.23, 52.53], [6.06, 7.24, 52.57], [6.05, 1.23, 50.49], [0.04, 7.25, 50.45], [0.04, 7.25, 48.28], [0.05, 1.24, 48.29], [6.06, 7.25, 48.29], [6.05, 1.23, 46.15], [0.04, 7.25, 46.15], [0.04, 7.25, 43.99], [0.04, 1.23, 43.99], [6.05, 7.25, 43.99], [6.05, 1.23, 41.84], [0.04, 7.25, 41.84], [0.04, 7.25, 39.69], [0.04, 1.23, 39.69], [6.05, 7.25, 39.69], [6.01, 1.21, 37.54], [0.04, 7.23, 37.55], [0.03, 7.25, 35.23], [0.47, 1.28, 35.3], [6.05, 7.66, 35.41], [5.98, 1.17, 33.08], [0.05, 7.38, 33.25], [4.05, 7.25, 52.49], [4.06, 1.23, 52.53], [2.05, 7.24, 52.57], [2.04, 1.23, 50.49], [4.05, 7.25, 50.45], [4.05, 7.25, 48.28], [4.06, 1.24, 48.29], [2.05, 7.25, 48.29], [2.04, 1.23, 46.15], [4.05, 7.25, 46.15], [4.05, 7.25, 43.99], [4.05, 1.23, 43.99], [2.04, 7.25, 43.99], [2.04, 1.23, 41.84], [4.05, 7.25, 41.84], [4.05, 7.25, 39.69], [4.05, 1.23, 39.69], [2.04, 7.25, 39.69], [2.06, 1.18, 37.55], [4.04, 7.25, 37.57], [4.04, 7.24, 35.33], [3.62, 1.23, 35.38], [2.03, 6.8, 35.4], [2.11, 1.23, 33.09], [4.04, 7.17, 33.31]], "relaxed_positions_A": [[8.01, 2.87, 7.92], [8.02, 5.14, 7.91], [2.93, 0.0, 8.58], [5.08, 0.0, 8.58], [4.0, 5.03, 8.83], [4.0, 2.99, 8.83], [1.95, 6.0, 9.35], [6.06, 2.01, 9.36], [6.06, 6.01, 9.36], [1.95, 2.02, 9.35], [8.02, 6.93, 10.19], [8.02, 1.09, 10.19], [1.13, 4.01, 10.22], [6.88, 4.01, 10.22], [2.89, 6.84, 11.3], [5.13, 1.18, 11.3], [5.13, 6.84, 11.3], [2.88, 1.18, 11.3], [6.85, 4.01, 12.45], [1.17, 4.01, 12.45], [0.0, 1.12, 12.51], [0.0, 6.91, 12.51], [6.01, 2.0, 13.32], [2.0, 6.01, 13.32], [2.0, 2.0, 13.32], [6.01, 6.01, 13.32], [4.01, 2.89, 14.15], [4.01, 5.12, 14.15], [5.18, 0.0, 14.21], [2.84, 0.0, 14.21], [6.9, 2.84, 15.32], [1.12, 5.18, 15.32], [1.12, 2.84, 15.32], [6.9, 5.18, 15.32], [2.84, 0.0, 16.44], [5.18, 0.0, 16.44], [4.01, 5.12, 16.49], [4.01, 2.89, 16.49], [2.0, 6.01, 17.33], [6.01, 2.0, 17.33], [6.01, 6.01, 17.33], [2.0, 2.0, 17.33], [0.0, 6.9, 18.16], [0.0, 1.12, 18.16], [1.17, 4.01, 18.22], [6.85, 4.01, 18.22], [2.89, 6.85, 19.33], [5.12, 1.17, 19.33], [5.12, 6.85, 19.33], [2.89, 1.17, 19.33], [6.85, 4.01, 20.45], [1.17, 4.01, 20.45], [0.0, 1.12, 20.5], [0.0, 6.9, 20.5], [6.01, 2.0, 21.34], [2.0, 6.01, 21.34], [2.0, 2.0, 21.34], [6.01, 6.01, 21.34], [4.01, 2.89, 22.17], [4.01, 5.12, 22.17], [5.18, 0.0, 22.23], [2.84, 0.0, 22.23], [6.9, 2.84, 23.34], [1.12, 5.18, 23.34], [1.12, 2.84, 23.34], [6.9, 5.18, 23.34], [2.84, 0.0, 24.46], [5.18, 0.0, 24.46], [4.01, 5.12, 24.51], [4.01, 2.89, 24.51], [2.0, 6.01, 25.35], [6.01, 2.0, 25.35], [6.01, 6.01, 25.35], [2.0, 2.0, 25.35], [8.02, 6.91, 26.15], [0.0, 1.12, 26.16], [1.17, 4.01, 26.22], [6.85, 4.01, 26.22], [2.89, 6.85, 27.37], [5.13, 1.18, 27.38], [5.13, 6.85, 27.37], [2.89, 1.18, 27.38], [6.87, 4.01, 28.45], [1.15, 4.01, 28.45], [0.0, 1.1, 28.49], [-0.0, 6.92, 28.46], [6.08, 2.02, 29.37], [1.93, 6.01, 29.33], [1.94, 2.02, 29.37], [6.09, 6.01, 29.33], [4.01, 3.0, 29.92], [4.01, 5.03, 29.93], [5.08, 8.01, 30.13], [2.94, 8.01, 30.14], [0.0, 5.23, 30.77], [0.01, 2.91, 30.86], [0.04, 3.16, 52.57], [0.05, 5.17, 52.62], [6.05, 3.16, 52.65], [6.05, 5.17, 50.58], [0.04, 3.16, 50.53], [0.04, 3.17, 48.37], [0.05, 5.17, 48.37], [6.05, 3.17, 48.37], [6.05, 5.17, 46.23], [0.04, 3.17, 46.23], [0.04, 3.17, 44.08], [0.04, 5.17, 44.08], [6.05, 3.17, 44.08], [6.05, 5.17, 41.92], [0.04, 3.17, 41.92], [0.04, 3.17, 39.77], [0.04, 5.17, 39.77], [6.05, 3.17, 39.77], [6.03, 5.22, 37.63], [0.03, 3.21, 37.59], [0.03, 3.16, 35.6], [7.65, 5.11, 35.16], [6.09, 2.74, 35.29], [5.89, 5.17, 33.15], [0.01, 2.73, 32.45], [4.05, 3.16, 52.57], [4.06, 5.17, 52.62], [2.04, 3.16, 52.65], [2.04, 5.17, 50.58], [4.05, 3.16, 50.53], [4.05, 3.17, 48.37], [4.06, 5.17, 48.37], [2.04, 3.17, 48.37], [2.04, 5.17, 46.23], [4.05, 3.17, 46.23], [4.05, 3.17, 44.08], [4.05, 5.17, 44.08], [2.04, 3.17, 44.08], [2.04, 5.17, 41.92], [4.05, 3.17, 41.92], [4.05, 3.17, 39.77], [4.05, 5.17, 39.77], [2.04, 3.17, 39.77], [2.09, 5.19, 37.64], [4.04, 3.15, 37.61], [4.04, 3.15, 35.36], [4.46, 5.15, 35.52], [1.99, 3.56, 35.26], [2.08, 5.25, 33.18], [4.05, 3.17, 33.35], [0.04, 7.17, 52.57], [0.05, 1.16, 52.62], [6.05, 7.17, 52.65], [6.05, 1.16, 50.58], [0.04, 7.17, 50.53], [0.04, 7.18, 48.37], [0.05, 1.16, 48.37], [6.05, 7.18, 48.37], [6.05, 1.16, 46.23], [0.04, 7.18, 46.23], [0.04, 7.18, 44.08], [0.04, 1.16, 44.08], [6.05, 7.18, 44.08], [6.05, 1.16, 41.92], [0.04, 7.18, 41.92], [0.04, 7.18, 39.77], [0.04, 1.16, 39.77], [6.05, 7.18, 39.77], [6.01, 1.13, 37.62], [0.03, 7.15, 37.61], [0.03, 7.17, 35.32], [0.46, 1.2, 35.38], [6.05, 7.58, 35.48], [5.99, 1.06, 33.18], [0.06, 7.32, 33.34], [4.05, 7.17, 52.57], [4.06, 1.16, 52.62], [2.04, 7.17, 52.65], [2.04, 1.16, 50.58], [4.05, 7.17, 50.53], [4.05, 7.18, 48.37], [4.06, 1.16, 48.37], [2.04, 7.18, 48.37], [2.04, 1.16, 46.23], [4.05, 7.18, 46.23], [4.05, 7.18, 44.08], [4.05, 1.16, 44.08], [2.04, 7.18, 44.08], [2.04, 1.16, 41.92], [4.05, 7.18, 41.92], [4.05, 7.18, 39.77], [4.05, 1.16, 39.77], [2.04, 7.18, 39.77], [2.06, 1.1, 37.63], [4.04, 7.18, 37.64], [4.04, 7.15, 35.42], [3.63, 1.15, 35.47], [2.03, 6.74, 35.48], [2.1, 1.13, 33.2], [4.03, 7.09, 33.39]], "largest_force_eV_per_A": 0.054}, "notes_on_the_results": {"known_limit": "An outer plane is only partly filled on IrP₃(100) (which keeps P₂ of a plane of P₄). Such a face's bare levels may be far from a real surface's, and so may the line-up where the crystals hardly bond. The comparison with measurements didn't count these among its partly filled polar planes. The crystals have begun to react or mix, which the values include, where atoms have lost at least half of their shortest bonds to their own crystal and are bonded to the other: 1 O of BaZrO₃ (from Zr to P).", "warnings": ["Alone, the slab of IrP₃ has states deep in its gap, as a face that isn't fully reconstructed does. Its bare levels, the dipole and the work may therefore be far from a real surface's.", "In the slab of BaZrO₃, the elements' potentials have shifted from the bulk's by amounts that differ by 0.65 eV, and their mean places its edges.", "The joined cell has next to no gap in r²SCAN, so the offsets depend on how the states there are filled.", "The joined cell has rearranged, moving an atom of P in IrP₃ by 1.3 Å, and another search could end elsewhere.", "Alone, the slab of IrP₃ has rearranged, moving an atom of P by 1.3 Å, much as in the joined cell. Its bare levels are that slab's, and the work is measured against it."]}, "run_times": ["structure search with the learned potential PET-MAD and D3 (196 atoms): 583 s on 16 vCPUs (AMD EPYC).", "r²SCAN+rVV10 potentials and edges of a bulk crystal in our DFT code, 2 runs (5 to 16 atoms): 5 s each on 16 vCPUs (AMD EPYC).", "HSE06 band edges of a bulk crystal in our DFT code, 2 runs (5 to 16 atoms): 5 to 12 s each on 16 vCPUs (AMD EPYC).", "r²SCAN+rVV10 relaxation of a slab in our DFT code, 5 runs (96 to 196 atoms): 71 to 993 s each on 16 vCPUs (AMD EPYC, Intel Xeon).", "r²SCAN+rVV10 single point of a slab in our DFT code, 2 runs (196 atoms): 256 to 305 s each on 60 vCPUs (AMD EPYC).", "r²SCAN+rVV10 single point of a slab in our DFT code, 3 runs (96 to 100 atoms): 71 to 101 s each on 16 vCPUs (AMD EPYC, Intel Xeon)."]}